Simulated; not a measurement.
{"material": "F-43m ZnSe(100) on Fd-3m MgIn₂S₄(100)", "family": "junctions of semiconductors and insulators", "design": {"substrate": "MgIn2S4", "film": "ZnSe", "fit": 1}, "method": "One abrupt interface between two stoichiometric slabs in vacuum, at 0 K, with the film strained to the substrate. Indices are on the axes of each space group's standard setting. Each crystal was relaxed beforehand in r²SCAN+rVV10 in VASP. The learned potential PET-MAD ranked its faces and endings, and with D3 chose the arrangement, and but for magnetic metals and some other magnets set the film's thinning and inner displacements and each slab's far face, which DFT holds as they are. r²SCAN+rVV10 in our DFT code (PAW, 480 eV, dipole correction) relaxed up to 6 Å on each side of the interface, and the same atoms of each slab alone, for up to three pairs of endings. The values are those of the pair with the highest work of separation less the cost of its two cuts, which is the potential's less what the bare slabs gain in DFT. Band edges are those of the unstrained bulk crystals in HSE06, plus any spin–orbit shift from r²SCAN in VASP, lined up by the atoms' potentials in each slab's middle, and followed to the interface along any field there.", "check_against_measurements": {"summary": "The valence offsets were compared with published measurements on 103 pairs, whatever face was measured, and the conduction offsets on 40, many of them derived from measured gaps. They were 0.91 and 0.93 eV off (root mean square). Half of the valence offsets were within 0.38 eV, but 19 missed by over 1 eV, and the worst by 3.9 eV. Sorted afterwards, those with a face that is said to be made neutral by a partly filled plane, or with a warning of a field, did no better than predicting no change, and those with a gap of over 6 eV were about 1.2 eV off. The work and the dipole are unchecked. About a fifth of the library was added after this comparison: most of its magnets, ordered alloys and semimetals, every crystal of over 24 atoms, and those with Pr, Nd or a noble gas.", "properties": {"valence offset": {"bar": "missed, with a mean error in a change of 0.92 eV, against a bar of 0.35 and 1.76 for predicting no change", "least_change_taken_as_resolved": "0.95 eV"}, "conduction offset": {"bar": "missed, with a mean error in a change of 0.70 eV, against a bar of 0.35 and 1.42 for predicting no change", "least_change_taken_as_resolved": "0.95 eV"}}}, "known_limit": "Our DFT code often warns that a k-mesh, which is shifted off Γ, lacks the crystal's symmetry. For 107 bulk crystals with that warning, the HSE06 gaps were within 0.1 eV of VASP's. Its effect on the slabs is untested.", "warnings": ["Nothing tests how far the two crystals would react in time, or whether this interface could be grown. Other faces, endings or oxygen contents can give very different values."], "caution": "Some of these results are doubtful; see the notes after them.", "substrate": {"formula": "MgIn2S4", "space_group": "Fd-3m", "lattice_lengths_A": [10.764, 10.764, 10.764], "face": "(100)", "cells_in_the_ending": 1, "outer_planes_before_relaxing": "InS₂, Mg at 1.4 Å, In₂S₄ at 2.8 Å (the cut goes through a plane of In₂S₄, and leaves it partly filled, with InS₂)", "on_the_relaxed_bare_face": "each element's outermost atom lies at a depth of 0.0 Å for S, 0.8 Å for In and 2.1 Å for Mg", "hse06_gap_eV": 2.73, "r2scan_rvv10_gap_without_spin_orbit_coupling_eV": 2.16, "spin_orbit_coupling_included": true, "bare_ionisation_energy_eV": 7.51, "bare_electron_affinity_eV": 4.79}, "film": {"formula": "ZnSe", "space_group": "F-43m", "lattice_lengths_A": [5.645, 5.645, 5.645], "face": "(100)", "cells_in_the_ending": 2, "outer_planes_before_relaxing": "Se, Zn₂ at 1.4 Å, Se₂ at 2.8 Å", "on_the_relaxed_bare_face": "each element's outermost atom lies at a depth of 0.0 Å for Se and 1.8 Å for Zn", "note": "The lattice lengths are the unstrained crystal's, and the bare levels the strained film's.", "hse06_gap_eV": 2.34, "r2scan_rvv10_gap_without_spin_orbit_coupling_eV": 1.87, "spin_orbit_coupling_included": true, "bare_ionisation_energy_eV": 7.22, "bare_electron_affinity_eV": 4.88}, "fit": "4 cells of ZnSe(100) on 1 of MgIn₂S₄(100), with [01-1] along [011], in 57.9 Å² and 105 atoms; the film is strained by −4.7% and −4.7% in the plane and +5.2% along its normal", "values": {"valence_offset_eV": 0.73, "conduction_offset_eV": 0.35, "work_of_separation_J_per_m2": 1.64, "shortest_distance_across_A": 2.31, "interface_dipole_eV": 0.44, "alignment": "staggered (type II), with the lower conduction edge in MgIn₂S₄ and the higher valence edge in ZnSe"}, "standard_errors": {}, "definitions": {"valence_offset_eV": "The film's valence edge less the substrate's.", "conduction_offset_eV": "The film's conduction edge less the substrate's.", "work_of_separation_J_per_m2": "The energy to part the interface into two relaxed slabs, with the film still strained.", "shortest_distance_across_A": "The shortest distance between an atom of the substrate and one of the film.", "interface_dipole_eV": "How far joining raises the film's levels against the substrate's, from where a common vacuum level puts them."}, "search": ["the learned potential PET-MAD, with D3's dispersion, relaxed 32 placings of 2 pairs of endings, and has a work of separation of 1.60 J/m² for this one", "MgIn₂S₄ ends, before relaxing and in one cell of its face, in InS₂, Mg at 1.4 Å, In₂S₄ at 2.8 Å (the cut goes through a plane of In₂S₄, and leaves it partly filled, with InS₂)", "ZnSe(100) is made neutral by a partly filled outer plane, and ends, before relaxing and in 2 cells of its face, in Se, Zn₂ at 1.4 Å, Se₂ at 2.8 Å"], "other_endings": ["in the same DFT with ZnSe ending in Zn, Se₂ at 1.4 Å, Zn₂ at 2.8 Å, which ranks 0.88 J/m² behind: valence offset +1.88 eV, conduction offset +1.49 eV, dipole +0.03 eV and work of separation 0.52 J/m², with a bare ionisation energy of 5.66 eV for ZnSe and Zn–S nearest across (its joined cell's furthest atom, of Mg, moved 1.27 Å; less sure, for a rearranged joined cell and a rearranged bare slab)"], "bonding": "shortest distance across 2.31 Å (Zn–S, the film's atom first); contacts within 1.17 times their covalent radii and 0.7 Å of both atoms' shortest: Zn–S 6.9 per nm² at 2.31–2.35 Å, Se–Mg 1.7 per nm² at 2.55 Å, Se–In 5.2 per nm² at 2.69–2.87 Å, Zn–In 3.5 per nm² at 2.98–2.99 Å", "structure": {"cell_A": [[7.612, 0.0, 0.0], [0.0, 7.612, 0.0], [0.0, 0.0, 53.76]], "symbols": "S In S Mg S S In In S S Mg S S In In S S Mg S S In In S S Mg S S In In S S Mg S S In In S S Mg S S In In S S Mg S In S Se Zn Zn Se Se Zn Zn Se Se Zn Zn Se Se Zn Zn Se Se Zn Zn Se Se Zn Zn Se Se Zn Zn Se Se Zn Zn Se Se Zn Zn Se Se Zn Zn Se Se Zn Zn Se Se Zn Zn Se Se Zn Zn Se Se Zn Zn Se", "substrate_atoms": 49, "positions_from_the_learned_potential_A": [[5.64, 0.52, 6.7], [3.84, 1.77, 7.47], [2.02, 3.24, 7.14], [6.57, 0.06, 8.83], [3.93, 5.58, 9.59], [3.9, 1.94, 10.0], [1.96, 3.84, 9.58], [5.65, 3.88, 10.2], [7.51, 2.09, 9.95], [7.6, 5.63, 9.84], [3.84, 7.39, 11.24], [5.9, 3.85, 12.68], [1.86, 3.84, 12.33], [0.11, 5.74, 12.52], [0.07, 1.94, 12.53], [1.84, 0.02, 12.61], [5.88, 7.59, 12.61], [3.81, 3.81, 13.88], [0.0, 1.8, 15.16], [0.0, 5.81, 15.16], [5.71, -0.0, 15.23], [1.9, -0.0, 15.23], [3.81, 5.81, 15.3], [3.81, 1.8, 15.3], [7.61, 3.81, 16.57], [2.01, -0.0, 17.85], [5.61, -0.0, 17.85], [3.81, 1.9, 17.92], [3.81, 5.71, 17.92], [5.61, 3.81, 17.99], [2.01, 3.81, 17.99], [0.0, 0.0, 19.26], [3.8, 5.6, 20.54], [3.8, 2.02, 20.55], [1.87, 3.82, 20.6], [5.69, 3.82, 20.59], [7.58, 2.02, 20.65], [7.58, 5.61, 20.69], [4.03, 7.61, 21.93], [5.79, 3.8, 23.25], [1.71, 3.81, 23.21], [7.52, 5.73, 23.32], [7.52, 1.87, 23.24], [1.82, 0.0, 23.12], [5.85, 0.0, 23.57], [3.73, 3.73, 24.58], [0.28, 5.75, 26.1], [2.08, 0.05, 25.54], [3.85, 1.89, 26.19], [5.84, 3.83, 47.06], [2.04, 1.48, 45.31], [5.84, 2.37, 45.31], [3.94, 1.93, 43.89], [0.14, 1.93, 43.89], [3.93, 3.84, 42.39], [3.96, 0.03, 42.39], [5.85, 3.83, 40.91], [5.85, 0.03, 40.91], [2.04, 1.93, 39.42], [5.85, 1.93, 39.42], [3.94, 1.93, 37.94], [0.14, 1.93, 37.94], [0.14, 0.03, 36.45], [0.14, 3.83, 36.45], [5.85, 3.83, 34.97], [5.85, 0.03, 34.97], [2.04, 1.93, 33.48], [5.85, 1.93, 33.48], [3.96, 1.92, 31.99], [0.13, 1.92, 32.01], [0.14, 0.03, 30.51], [7.61, 3.82, 30.55], [5.86, 3.83, 28.88], [5.85, 0.02, 29.03], [6.0, 5.84, 27.42], [5.86, 1.82, 27.42], [0.27, 2.01, 26.09], [2.03, 0.02, 47.06], [5.85, 5.29, 45.31], [2.04, 6.17, 45.31], [0.13, 5.74, 43.89], [3.94, 5.74, 43.89], [0.12, 0.03, 42.39], [0.16, 3.83, 42.39], [2.04, 0.03, 40.91], [2.04, 3.83, 40.91], [5.85, 5.74, 39.42], [2.04, 5.74, 39.42], [0.14, 5.74, 37.94], [3.94, 5.74, 37.94], [3.94, 3.83, 36.45], [3.94, 0.03, 36.45], [2.04, 0.03, 34.97], [2.04, 3.83, 34.97], [5.85, 5.74, 33.48], [2.04, 5.74, 33.48], [0.12, 5.74, 32.0], [3.96, 5.74, 32.01], [4.08, 3.84, 30.53], [3.94, 0.02, 30.5], [2.03, 0.01, 29.03], [2.03, 3.84, 29.28], [2.11, 2.1, 27.72], [2.01, 5.54, 27.66], [3.89, 5.76, 26.14]], "relaxed_positions_A": [[5.64, 0.52, 6.7], [3.84, 1.77, 7.47], [2.02, 3.24, 7.14], [6.57, 0.06, 8.83], [3.93, 5.58, 9.59], [3.9, 1.94, 10.0], [1.96, 3.84, 9.58], [5.65, 3.88, 10.2], [7.51, 2.09, 9.95], [7.6, 5.63, 9.84], [3.84, 7.39, 11.24], [5.9, 3.85, 12.68], [1.86, 3.84, 12.33], [0.11, 5.74, 12.52], [0.07, 1.94, 12.53], [1.84, 0.02, 12.61], [5.88, 7.59, 12.61], [3.81, 3.81, 13.88], [0.0, 1.8, 15.16], [0.0, 5.81, 15.16], [5.71, 0.0, 15.23], [1.9, 0.0, 15.23], [3.81, 5.81, 15.3], [3.81, 1.8, 15.3], [7.61, 3.81, 16.57], [2.01, 0.0, 17.85], [5.61, 0.0, 17.85], [3.81, 1.9, 17.92], [3.81, 5.71, 17.92], [5.61, 3.81, 17.99], [2.01, 3.81, 17.99], [0.0, 0.0, 19.26], [3.8, 5.6, 20.54], [3.8, 2.02, 20.54], [1.88, 3.82, 20.61], [5.69, 3.82, 20.6], [7.58, 2.02, 20.65], [7.58, 5.61, 20.69], [4.02, 7.61, 21.94], [5.78, 3.8, 23.25], [1.71, 3.8, 23.21], [7.52, 5.73, 23.33], [7.52, 1.87, 23.25], [1.82, 0.0, 23.13], [5.85, -0.0, 23.56], [3.72, 3.73, 24.6], [0.28, 5.75, 26.1], [2.07, 0.05, 25.57], [3.85, 1.88, 26.2], [5.84, 3.83, 47.1], [2.04, 1.48, 45.34], [5.84, 2.37, 45.34], [3.94, 1.93, 43.92], [0.14, 1.93, 43.92], [3.93, 3.84, 42.42], [3.96, 0.03, 42.42], [5.85, 3.83, 40.94], [5.85, 0.03, 40.94], [2.04, 1.93, 39.46], [5.85, 1.93, 39.46], [3.95, 1.93, 37.97], [0.14, 1.93, 37.97], [0.14, 0.03, 36.49], [0.14, 3.83, 36.49], [5.85, 3.83, 35.0], [5.85, 0.03, 35.0], [2.04, 1.93, 33.52], [5.85, 1.93, 33.52], [3.96, 1.92, 32.02], [0.13, 1.92, 32.04], [0.14, 0.03, 30.53], [7.6, 3.82, 30.57], [5.86, 3.84, 28.89], [5.85, 0.02, 29.04], [6.0, 5.84, 27.43], [5.85, 1.82, 27.43], [0.26, 2.03, 26.09], [2.03, 0.02, 47.1], [5.85, 5.29, 45.34], [2.04, 6.17, 45.34], [0.14, 5.74, 43.92], [3.94, 5.74, 43.92], [0.12, 0.03, 42.42], [0.16, 3.83, 42.42], [2.04, 0.03, 40.94], [2.04, 3.83, 40.94], [5.85, 5.74, 39.46], [2.04, 5.74, 39.46], [0.14, 5.74, 37.97], [3.95, 5.74, 37.97], [3.95, 3.83, 36.49], [3.95, 0.03, 36.49], [2.04, 0.03, 35.0], [2.04, 3.83, 35.0], [5.85, 5.74, 33.52], [2.04, 5.74, 33.52], [0.13, 5.74, 32.03], [3.96, 5.74, 32.03], [4.09, 3.85, 30.55], [3.94, 0.02, 30.52], [2.03, 0.01, 29.04], [2.03, 3.84, 29.29], [2.12, 2.1, 27.73], [2.01, 5.54, 27.67], [3.9, 5.76, 26.14]], "largest_force_eV_per_A": 0.024}, "notes_on_the_results": {"warnings": ["MgIn₂S₄'s bare levels, and so the dipole, are those of its partly filled plane, and may be far from a real surface's. So may the line-up, where the crystals hardly bond.", "ZnSe's bare levels, and so the dipole, are those of its partly filled plane, and may be far from a real surface's. So may the line-up, where the crystals hardly bond."]}, "run_times": ["structure search with the learned potential PET-MAD and D3 (105 atoms): 286 s on 16 vCPUs (AMD EPYC).", "r²SCAN+rVV10 potentials and edges of a bulk crystal in our DFT code, 2 runs (2 to 14 atoms): 5 to 9 s each on 16 vCPUs (AMD EPYC, Intel Xeon).", "HSE06 band edges of a bulk crystal in our DFT code, 2 runs (2 to 14 atoms): 6 to 21 s each on 16 vCPUs (AMD EPYC, Intel Xeon).", "r²SCAN+rVV10 relaxation of a slab in our DFT code, 5 runs (49 to 105 atoms): 38 to 248 s each on 16 vCPUs (AMD EPYC).", "r²SCAN+rVV10 single point of a slab in our DFT code, 5 runs (49 to 105 atoms): 48 to 213 s each on 16 vCPUs (AMD EPYC)."]}